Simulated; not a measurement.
{"property": "nucleation of a metal on a surface: a small cluster, flat against heaped", "metal": "Bi", "atoms": 3, "substrate": "a free monolayer of MoS₂, with one top S in 16 missing", "series": ["Bi clusters on a free monolayer of MoS₂, with one top S in 16 missing, by the number of atoms", "Clusters of 3 atoms on a free monolayer of MoS₂, with one top S in 16 missing, by the metal", "Clusters of 3 Bi atoms, by the substrate"], "slab": "The sheet has the bulk crystal's lattice, and one atom is held so that it can't drift. Its cell has 47 atoms.", "method": "Plane-wave PAW DFT in our DFT code, with a dipole correction, a 2×2 k-mesh and 0.03 eV of Gaussian smearing, from which the energies are extrapolated to none. r²SCAN+rVV10 (cutoff 450 eV) chose the structures. PBEsol (420 eV) and rev-vdW-DF2 (420 eV) relaxed those again wherever they give a value, with no wider search. All are on r²SCAN+rVV10's lattice. In our DFT code each final energy had a search for lower electronic states with collinear spins, which doesn't try every magnetic order. There is no spin–orbit, zero-point or thermal term, and no vibrations were calculated. The free atom is in each method's lowest state, which needn't be the real atom's.", "search": "The learned potentials PET-MAD-S v1.6.0 and PET-OMat-S v1.0.0 (with D3) and a third one relaxed 370 random, grown and altered starts, and any that split or came within 4.3 Å of its periodic image was dropped. r²SCAN+rVV10 at 450 eV on a 1×1 k-mesh shifted off Γ began to relax 16 of their low structures, and went on with 7, of which 3 had the full settings. A potential also chose some of the relaxations' steps, but every structure here ends on DFT's own forces (at most 0.06 eV/Å, or 0.08 in the other relaxed methods).", "definitions": "A cluster is heaped if an atom sits on top of others, or stands over 1.2 Å above one and clearly further from the slab, so an upright one counts. Any other is called flat, and can be tilted, puckered or even three-dimensional. Either may be a saddle. One under which a bond of the slab has parted counts apart, as reacted. Reactions, alloying and defects weren't searched for. But for their difference, the energies are of the lower of flat and heaped, and a positive binding is a gain.", "known_errors": "This method missed our own marks against measurements. In r²SCAN+rVV10, dimers' binding on metals had a median error of 47% (0.09 eV; always guessing the measured median gives 34%), too strong in 6 of 14, with the right sign in 10 of 11 changes over 0.1 eV. Lone atoms' binding, nearly all on metals, had a median error of 26% (0.53 eV; always guessing the measured median gives 15%), too strong in 21 of 26, with the right sign in 48 of 62 changes over 0.1 eV. Whether the flat cluster of six is the lower gave the observed wetting in 50 of 59 pairs, and wrongly said 'wets' in 9 and 'does not wet' in 0, while guessing that metals alone are wetted gets 50. No nitride, silica or passivated face was among these. A search of twice the effort from another seed, on 25 random pairs of this sort, ended over 0.1 eV lower for 8 of 129 structures and as much higher for 1 (by at most 1.2 eV, or 11% of that one's binding against free atoms). It found 6 forms that the first hadn't, and missed 3. With a denser mesh (and a metal one layer thicker) or a wider sheet, the binding per atom of 12 clusters of four against free atoms moved by at most 0.09 eV (2%). Heaped less flat moved by at most 0.11 eV (10% of its mean size), but for one case whose new search missed the lowest heap, by 2.0 eV.", "doubts": ["The lone adatom sits in the cell's one vacancy, so a binding against lone adatoms or smaller clusters sets one cluster on one vacancy against parts that each have their own. It's far weaker than the binding of an atom that arrives over the perfect sheet, and a negative value doesn't mean that the atoms repel."], "note": "Its flat form's atoms differ in height by 1.2 Å, so that form isn't a level layer.", "energies_eV": {"heaped less flat, for the whole cluster (positive if flat is lower)": {"r²SCAN+rVV10": -0.28, "PBEsol": -0.35, "rev-vdW-DF2": -0.24}, "binding per atom, against lone adatoms": {"r²SCAN+rVV10": -0.88, "PBEsol": -0.95, "rev-vdW-DF2": -0.82}, "binding of the last atom, against a lone adatom": {"r²SCAN+rVV10": -0.67, "PBEsol": -0.87, "rev-vdW-DF2": -0.64}, "binding per atom, against free atoms": {"r²SCAN+rVV10": 2.05, "PBEsol": 2.46, "rev-vdW-DF2": 2.32}}, "agreement_on_the_sign": {"heaped less flat, for the whole cluster (positive if flat is lower)": "all 3 methods agree", "binding per atom, against lone adatoms": "all 3 methods agree"}, "structures_in_r²SCAN+rVV10": {"surface_cell_ang": [[12.69, 0.0], [-6.35, 10.99]], "flat": {"shape": "planar", "raised_atoms": 0, "distances_between_neighbours_ang": [2.88, 2.93, 2.93], "each_atom's_nearest_in_the_slab_ang": ["S 3.00", "S 3.32", "S 2.99"], "heights_over_the_clean_slab's_highest_atom_but_H_ang": [2.83, 1.65, 2.82], "largest_move_of_a_slab_atom_but_H_ang": 0.1, "bader_charge_e": 0.59, "atoms'_Hirshfeld_moments_muB": [0.0, 0.0, 0.0], "moment_of_the_cell_muB": 1.0, "highest_filled_and_lowest_empty_level_on_the_mesh_from_the_vacuum_eV": [-4.62, -4.13], "binding_within_the_cluster_lifted_off_and_frozen_eV": 4.35, "binding_of_that_frozen_cluster_to_the_slab_eV": 1.52, "distance_to_its_periodic_image_ang": 9.8, "atoms_from_its_middle_ang": ["Bi -1.37 -0.87 0.40", "Bi 1.30 -0.76 -0.78", "Bi 0.07 1.63 0.39"], "nearest_slab_atoms_ang": ["S -0.53 2.11 -2.51", "S -2.09 -0.59 -2.50", "S 2.58 -3.32 -2.47", "S 4.16 -0.57 -2.47"]}, "heaped": {"shape": "planar", "raised_atoms": 1, "distances_between_neighbours_ang": [2.78, 3.14], "each_atom's_nearest_in_the_slab_ang": ["Mo 2.83, Mo 2.84, Mo 2.84, S 3.23, S 3.24, S 3.24", "S 3.44", "S 2.67"], "heights_over_the_clean_slab's_highest_atom_but_H_ang": [0.55, 3.03, 2.52], "largest_move_of_a_slab_atom_but_H_ang": 0.17, "bader_charge_e": 0.63, "atoms'_Hirshfeld_moments_muB": [0.0, 0.6, 0.0], "moment_of_the_cell_muB": 1.0, "highest_filled_and_lowest_empty_level_on_the_mesh_from_the_vacuum_eV": [-4.74, -4.17], "binding_within_the_cluster_lifted_off_and_frozen_eV": 3.14, "binding_of_that_frozen_cluster_to_the_slab_eV": 3.01, "distance_to_its_periodic_image_ang": 9.1, "atoms_from_its_middle_ang": ["Bi -1.75 0.40 -1.48", "Bi -0.31 -0.88 1.00", "Bi 2.05 0.49 0.49"], "nearest_slab_atoms_ang": ["S 1.51 0.39 -2.12", "Mo -3.34 1.33 -3.63", "Mo -0.09 1.33 -3.59", "Mo -1.71 -1.48 -3.61", "S -4.92 0.39 -2.09", "S -3.32 3.17 -2.08", "S -3.31 -2.38 -2.07", "S -0.11 3.18 -2.07", "S -0.11 -2.40 -2.09"]}}, "lone_adatom": {"binding_against_the_free_atom_eV": {"r²SCAN+rVV10": 2.93, "PBEsol": 3.41, "rev-vdW-DF2": 3.14}, "in_r²SCAN+rVV10": {"each_atom's_nearest_in_the_slab_ang": ["Mo 2.86, Mo 2.87, Mo 2.90, S 3.19, S 3.20, S 3.24"], "heights_over_the_clean_slab's_highest_atom_but_H_ang": [0.61], "largest_move_of_a_slab_atom_but_H_ang": 0.14, "bader_charge_e": 0.35, "atoms'_Hirshfeld_moments_muB": [0.2], "moment_of_the_cell_muB": 1.0, "highest_filled_and_lowest_empty_level_on_the_mesh_from_the_vacuum_eV": [-5.63, -5.39]}}, "free_atom's_unpaired_electrons": {"r²SCAN+rVV10": 3.0, "PBEsol": 3.0, "rev-vdW-DF2": 3.0, "HSE06+D3(BJ)": 3.0, "r²SCAN+rVV10 in VASP": 3.0}, "clean_slab_in_r²SCAN+rVV10": {"band_edges_from_the_vacuum_on_a_3x3_mesh_through_Gamma_eV": [-6.02, -4.85]}, "other_runs": "Those of the lone adatom, the clean slab and the other references are in this pair's record of two atoms, and each smaller cluster's in its own.", "run_times": ["relaxations with a learned potential, and not DFT, 4 runs (50 atoms): 1 to 11 s each on one shared H100.", "search for a cluster's structures on the learned potential PET-MAD-S v1.6.0 (50 atoms): 214 s on 8 vCPUs (AMD EPYC).", "search for a cluster's structures on the learned potential PET-OMat-S v1.0.0 (50 atoms): 172 s on 8 vCPUs (AMD EPYC).", "r²SCAN+rVV10 points of a first look at a cluster, in our DFT code, 6 runs (50 atoms): 80 to 236 s each on 8 vCPUs (AMD EPYC, AMD EPYC 9755, Intel Xeon).", "r²SCAN+rVV10 points of a first look at a cluster (first steps chosen on PET-MAD-S v1.6.0, corrected to them), in our DFT code, 3 runs (50 atoms): 140 to 652 s each on 8 vCPUs (AMD EPYC 9755, Intel Xeon).", "r²SCAN+rVV10 points of a first look at a cluster (first steps chosen on PET-OMat-S v1.0.0, corrected to them), in our DFT code, 7 runs (50 atoms): 109 to 380 s each on 8 vCPUs (AMD EPYC, AMD EPYC 9755, Intel Xeon).", "r²SCAN+rVV10 points that relax a cluster (first steps chosen on PET-OMat-S v1.0.0, corrected to them), in our DFT code, 3 runs (50 atoms): 245 to 542 s each on 8 vCPUs (AMD EPYC 9755).", "r²SCAN+rVV10 points that relax a cluster (first steps chosen on PET-MAD-S v1.6.0, corrected to them), in our DFT code, 3 runs (50 atoms): 70 to 164 s each on 8 vCPUs (AMD EPYC, AMD EPYC 9755).", "r²SCAN+rVV10 points that relax a cluster, in our DFT code (50 atoms): 295 s on 8 vCPUs (AMD EPYC).", "r²SCAN+rVV10 points that relax a cluster, with the search for lower states (first steps chosen on PET-MAD-S v1.6.0, corrected to them), in our DFT code (50 atoms): 529 s on 16 vCPUs (Intel Xeon).", "r²SCAN+rVV10 points that relax a cluster, with the search for lower states, in our DFT code (50 atoms): 510 s on 16 vCPUs (Intel Xeon).", "r²SCAN+rVV10 points that relax a cluster, with the search for lower states (first steps chosen on PET-OMat-S v1.0.0, corrected to them), in our DFT code (50 atoms): 268 s on 16 vCPUs (AMD EPYC).", "PBEsol points that relax a cluster, with the search for lower states (first steps chosen on PET-MAD-S v1.6.0, corrected to them), in our DFT code (50 atoms): 207 s on 16 vCPUs (Intel Xeon 6975P-C).", "rev-vdW-DF2 points that relax a cluster, with the search for lower states (first steps chosen on PET-MAD-S v1.6.0, corrected to them), in our DFT code (50 atoms): 172 s on 16 vCPUs (AMD EPYC 9755).", "r²SCAN+rVV10 single points of a cluster lifted off its slab, with the search for lower states, in our DFT code, 2 runs (3 atoms): 55 to 83 s each on 8 vCPUs (AMD EPYC 9755).", "PBEsol points that relax a cluster, with the search for lower states, in our DFT code (50 atoms): 160 s on 16 vCPUs (Intel Xeon).", "rev-vdW-DF2 points that relax a cluster, with the search for lower states, in our DFT code (50 atoms): 189 s on 16 vCPUs (Intel Xeon 6975P-C)."]}